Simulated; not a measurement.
{"formula": "Ti5Sn3S", "space_group": "P6_3/mcm", "property": "plasma frequency and Fermi velocity", "method": {"name": "r²SCAN", "program": "The DFT code and BoltzTraP2 26.3.1", "known_error": "In our tests on 28 metals, its plasma frequencies missed the measured ones by 13% in the median and were mostly too high, most of all in the magnets Fe and FeSn, at 1.7 and 2.6 times the measured."}, "notes": ["BoltzTraP2 interpolated the bands from 360 irreducible k-points. The sums over the Fermi surface are at 300 K, without spin–orbit coupling. The plasma frequency is Drude's, unscreened. All electrons are taken to have one mean free path λ, which isn't calculated. Correlations that make electrons heavier are left out."], "values": {"plasma_frequency_eV": 2.3, "rms_fermi_velocity_1e5_m_per_s": 2.36, "resistivity_times_mean_free_path_1e-16_ohm_m2": 23.9, "lowest_plasma_frequency_eV": 1.95, "highest_plasma_frequency_eV": 2.88, "resistivity_times_mean_free_path_along_best_axis_1e-16_ohm_m2": 16.2, "resistivity_times_mean_free_path_along_worst_axis_1e-16_ohm_m2": 31.3}, "structure": {"cell": {"a": 8.094, "c": 5.66}, "sites": [["Ti", "4d", "1/3", "2/3", 0], ["Ti", "6g", 0.2476, 0, 0.25], ["Sn", "6g", 0.5978, 0, 0.25], ["S", "2b", 0, 0, 0]], "relaxed_in": "r²SCAN", "starting_structure": "a guess, made by putting other elements into another crystal's structure, and relaxing or resizing it with learned potentials"}, "ground_state": {"method": "r²SCAN", "program": "dft", "energy_above_hull_meV_per_atom": 0, "magnetic_order": "none"}, "notes_on_the_results": {"notes": ["The plasma frequency is 1.95 eV in the ab plane and 2.88 along c, with a root mean square of 2.30. On their own k-mesh, these sums have 0.65 states per eV and atom at the Fermi level.", "The resistivity times λ is 31.3 × 10⁻¹⁶ Ω m² in the ab plane and 16.2 along c, with a harmonic mean of 23.9."]}, "run_times": {"this_property": ["r²SCAN single point with band energies, 7 runs (18 atoms, 175 k-points): from 13 s (bands at 70 k-points) to 43 s (bands at 320 k-points) on 16 vCPUs (AMD EPYC), summing to 3.3 min.", "BoltzTraP2, band interpolation and Boltzmann transport, 4 runs (18 atoms, 11 bands): from 2 s (35 irreducible k-points) to 4 s (360 irreducible k-points) on 4 vCPUs (Intel Xeon), summing to 13 s.", "Together these used 53 vCPU-minutes."]}}